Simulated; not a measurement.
{"series": "added HX (6.5 per nm², or 1 for each (1×1) cell of the unreconstructed face), on bare AlN(10-10)", "what_changes": "the halogen X", "about": "These values are gathered from the members' own records, and the series may have further members that aren't given here. A pair of members is compared in the methods that have both. The methods disagree on it if two put it in opposite orders, each by more than any stated margin, and it's otherwise too close to tell if one is within that margin. Signs are counted likewise. A percentage is null where the mean size is within the margin. Agreement between methods doesn't show that they're right.", "quantities": [{"quantity": "the mean energy of HX(g) → HX(surface, split or whole), in eV", "methods_and_checks": ["r²SCAN+rVV10, on the lowest structures that a search on learned potentials and DFT's relaxations found. A mean or a change counts from the starting surface. RPBE, rev-vdW-DF2 and HSE06 are single points on the r²SCAN+rVV10 structures and lattice, and of those only rev-vdW-DF2 has dispersion. The cell keeps the untreated lattice, so a modified layer can be strained. Energies have no zero-point, thermal or spin–orbit terms, and none is a barrier. These values haven't been checked against measurements."], "members": [{"member": "F", "note": "The added atoms lie on the surface, and break none of its back bonds. Still whole: 0 of the 6 HF.", "r²SCAN+rVV10": -3.69, "RPBE": -3.09, "rev-vdW-DF2": -3.42, "HSE06": -3.44}, {"member": "Cl", "note": "The added atoms lie on the surface, and break none of its back bonds. Still whole: 0 of the 6 HCl.", "r²SCAN+rVV10": -3.25, "RPBE": -2.52, "rev-vdW-DF2": -3.01, "HSE06": -2.98}, {"member": "Br", "note": "The added atoms lie on the surface, and break none of its back bonds. Still whole: 0 of the 6 HBr.", "r²SCAN+rVV10": -3.07, "RPBE": -2.28, "rev-vdW-DF2": -2.82, "HSE06": -2.78}], "agreement": {"margin": 0.03, "all methods": {"on_each_member's_sign": {"agree": 3, "disagree": 0}, "on_each_pair's_order": {"agree": 3, "disagree": 0}}, "RPBE against r²SCAN+rVV10": {"on_each_member's_sign": {"agree": 3, "disagree": 0}, "on_each_pair's_order": {"agree": 3, "disagree": 0}, "mean_difference": 0.707, "mean_absolute_difference_as_percent_of_the_mean_size": 21.2, "mean_absolute_difference_in_changes_between_members_as_percent_of_their_mean_size": 30.6}, "rev-vdW-DF2 against r²SCAN+rVV10": {"on_each_member's_sign": {"agree": 3, "disagree": 0}, "on_each_pair's_order": {"agree": 3, "disagree": 0}, "mean_difference": 0.253, "mean_absolute_difference_as_percent_of_the_mean_size": 7.6, "mean_absolute_difference_in_changes_between_members_as_percent_of_their_mean_size": 4.8}, "HSE06 against r²SCAN+rVV10": {"on_each_member's_sign": {"agree": 3, "disagree": 0}, "on_each_pair's_order": {"agree": 3, "disagree": 0}, "mean_difference": 0.27, "mean_absolute_difference_as_percent_of_the_mean_size": 8.1, "mean_absolute_difference_in_changes_between_members_as_percent_of_their_mean_size": 6.5}}}, {"quantity": "the rise of the vacuum level over the slab's inside, in eV", "methods_and_checks": ["r²SCAN+rVV10, on the lowest structures that a search on learned potentials and DFT's relaxations found. A mean or a change counts from the starting surface. RPBE, rev-vdW-DF2 and HSE06 are single points on the r²SCAN+rVV10 structures and lattice, and of those only rev-vdW-DF2 has dispersion. The cell keeps the untreated lattice, so a modified layer can be strained. Energies have no zero-point, thermal or spin–orbit terms, and none is a barrier. These values haven't been checked against measurements."], "members": [{"member": "F", "r²SCAN+rVV10": 2.24, "RPBE": 2.23, "rev-vdW-DF2": 2.11, "HSE06": 2.42}, {"member": "Cl", "r²SCAN+rVV10": 2.22, "RPBE": 2.19, "rev-vdW-DF2": 2.04, "HSE06": 2.36}, {"member": "Br", "r²SCAN+rVV10": 2.12, "RPBE": 2.04, "rev-vdW-DF2": 1.9, "HSE06": 2.23}], "agreement": {"margin": 0.03, "all methods": {"on_each_member's_sign": {"agree": 3, "disagree": 0}, "on_each_pair's_order": {"agree": 2, "disagree": 0, "too_close_to_tell": 1}}, "RPBE against r²SCAN+rVV10": {"on_each_member's_sign": {"agree": 3, "disagree": 0}, "on_each_pair's_order": {"agree": 2, "disagree": 0, "too_close_to_tell": 1}, "mean_difference": -0.04, "mean_absolute_difference_as_percent_of_the_mean_size": 1.8, "mean_absolute_difference_in_changes_between_members_as_percent_of_their_mean_size": 58.3}, "rev-vdW-DF2 against r²SCAN+rVV10": {"on_each_member's_sign": {"agree": 3, "disagree": 0}, "on_each_pair's_order": {"agree": 2, "disagree": 0, "too_close_to_tell": 1}, "mean_difference": -0.177, "mean_absolute_difference_as_percent_of_the_mean_size": 8.1, "mean_absolute_difference_in_changes_between_members_as_percent_of_their_mean_size": 75.0}, "HSE06 against r²SCAN+rVV10": {"on_each_member's_sign": {"agree": 3, "disagree": 0}, "on_each_pair's_order": {"agree": 2, "disagree": 0, "too_close_to_tell": 1}, "mean_difference": 0.143, "mean_absolute_difference_as_percent_of_the_mean_size": 6.5, "mean_absolute_difference_in_changes_between_members_as_percent_of_their_mean_size": 58.3}}}, {"quantity": "the energy to take off AlX₃(g), in eV", "methods_and_checks": ["r²SCAN+rVV10. Each value is one local removal from the lowest structure that a search found, with ligands from within 5 Å. What stays behind was only relaxed, so a value is an upper bound, and can jump by several eV between members with the atom that was within reach and how well its hole heals. All the methods share those structures, so their agreement doesn't make such a jump a trend in etching. None has been checked against a measurement. RPBE, rev-vdW-DF2 and HSE06 are single points on the r²SCAN+rVV10 structures and lattice, and of those only rev-vdW-DF2 has dispersion. The cell keeps the untreated lattice, so a modified layer can be strained. Energies have no zero-point, thermal or spin–orbit terms, and none is a barrier."], "members": [{"member": "F", "note": "Bonds cut: 3 Al–N and 2 Al–F. It had 1 of its 3 ligands, and took 2 from other atoms.", "r²SCAN+rVV10": 7.86, "RPBE": 6.2, "rev-vdW-DF2": 7.23, "HSE06": 7.2}, {"member": "Cl", "note": "Bonds cut: 3 Al–N and 2 Al–Cl. It had 1 of its 3 ligands, and took 2 from other atoms.", "r²SCAN+rVV10": 6.46, "RPBE": 4.21, "rev-vdW-DF2": 5.99, "HSE06": 5.6}, {"member": "Br", "note": "Bonds cut: 2 Al–Br and 3 Al–N. It had 1 of its 3 ligands, and took 2 from other atoms.", "r²SCAN+rVV10": 4.63, "RPBE": 2.12, "rev-vdW-DF2": 4.17, "HSE06": 3.66}], "agreement": {"margin": 0.03, "all methods": {"on_each_member's_sign": {"agree": 3, "disagree": 0}, "on_each_pair's_order": {"agree": 3, "disagree": 0}}, "RPBE against r²SCAN+rVV10": {"on_each_member's_sign": {"agree": 3, "disagree": 0}, "on_each_pair's_order": {"agree": 3, "disagree": 0}, "mean_difference": -2.14, "mean_absolute_difference_as_percent_of_the_mean_size": 33.9, "mean_absolute_difference_in_changes_between_members_as_percent_of_their_mean_size": 26.3}, "rev-vdW-DF2 against r²SCAN+rVV10": {"on_each_member's_sign": {"agree": 3, "disagree": 0}, "on_each_pair's_order": {"agree": 3, "disagree": 0}, "mean_difference": -0.52, "mean_absolute_difference_as_percent_of_the_mean_size": 8.2, "mean_absolute_difference_in_changes_between_members_as_percent_of_their_mean_size": 5.3}, "HSE06 against r²SCAN+rVV10": {"on_each_member's_sign": {"agree": 3, "disagree": 0}, "on_each_pair's_order": {"agree": 3, "disagree": 0}, "mean_difference": -0.83, "mean_absolute_difference_as_percent_of_the_mean_size": 13.1, "mean_absolute_difference_in_changes_between_members_as_percent_of_their_mean_size": 9.6}}}, {"quantity": "the energy to take off NH₃(g), in eV", "methods_and_checks": ["r²SCAN+rVV10. Each value is one local removal from the lowest structure that a search found, with ligands from within 5 Å. What stays behind was only relaxed, so a value is an upper bound, and can jump by several eV between members with the atom that was within reach and how well its hole heals. All the methods share those structures, so their agreement doesn't make such a jump a trend in etching. None has been checked against a measurement. RPBE, rev-vdW-DF2 and HSE06 are single points on the r²SCAN+rVV10 structures and lattice, and of those only rev-vdW-DF2 has dispersion. The cell keeps the untreated lattice, so a modified layer can be strained. Energies have no zero-point, thermal or spin–orbit terms, and none is a barrier."], "members": [{"member": "F", "note": "Bonds cut: 3 Al–N and 2 N–H. It had 1 of its 3 ligands, and took 2 from other atoms.", "r²SCAN+rVV10": 6.52, "RPBE": 5.48, "rev-vdW-DF2": 6.13, "HSE06": 6.25}, {"member": "Cl", "note": "Bonds cut: 3 Al–N and 2 N–H. It had 1 of its 3 ligands, and took 2 from other atoms.", "r²SCAN+rVV10": 4.78, "RPBE": 3.69, "rev-vdW-DF2": 4.43, "HSE06": 4.56}, {"member": "Br", "note": "Bonds cut: 2 N–H and 3 Al–N. It had 1 of its 3 ligands, and took 2 from other atoms.", "r²SCAN+rVV10": 3.87, "RPBE": 2.78, "rev-vdW-DF2": 3.56, "HSE06": 3.64}], "agreement": {"margin": 0.03, "all methods": {"on_each_member's_sign": {"agree": 3, "disagree": 0}, "on_each_pair's_order": {"agree": 3, "disagree": 0}}, "RPBE against r²SCAN+rVV10": {"on_each_member's_sign": {"agree": 3, "disagree": 0}, "on_each_pair's_order": {"agree": 3, "disagree": 0}, "mean_difference": -1.07, "mean_absolute_difference_as_percent_of_the_mean_size": 21.2, "mean_absolute_difference_in_changes_between_members_as_percent_of_their_mean_size": 1.9}, "rev-vdW-DF2 against r²SCAN+rVV10": {"on_each_member's_sign": {"agree": 3, "disagree": 0}, "on_each_pair's_order": {"agree": 3, "disagree": 0}, "mean_difference": -0.35, "mean_absolute_difference_as_percent_of_the_mean_size": 6.9, "mean_absolute_difference_in_changes_between_members_as_percent_of_their_mean_size": 3.0}, "HSE06 against r²SCAN+rVV10": {"on_each_member's_sign": {"agree": 3, "disagree": 0}, "on_each_pair's_order": {"agree": 3, "disagree": 0}, "mean_difference": -0.24, "mean_absolute_difference_as_percent_of_the_mean_size": 4.7, "mean_absolute_difference_in_changes_between_members_as_percent_of_their_mean_size": 1.9}}}]}